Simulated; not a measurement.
{"formula": "Nb2S3", "space_group": "C2/m", "property": "Bader charges", "method": {"name": "r²SCAN, with Bader's analysis of the density", "program": "our DFT code", "known_error": "In our tests on over 100 crystals, our DFT code's and VASP's mean charges of an element differed by 0.01 e in the median, and by about 0.3 e at most, in perchlorates, where our DFT code's match a calculation with all the electrons."}, "notes": ["A Bader charge is not an oxidation state: in a salt it's usually smaller, and in an alloy it also counts how the atoms share the space.", "Our own script averages the atoms' charges, and gives any maximum of the density on a bond between two like atoms of a non-metal or metalloid to those atoms.", "Electrons between the atoms, as in an electride, count as an atom's unless the density has a maximum there."], "caution": "The crystal's structure or ground state is in some doubt; see the notes after the results.", "values": {"mean_charges_e": {"Nb": 1.53, "S": -1.02}, "mean_basin_volumes_Å3": {"Nb": 13.1, "S": 21.4}}, "structure": {"cell": {"a": 13.47, "b": 3.343, "c": 9.688, "beta": 124.16}, "sites": [["Nb", "4i", 0.1552, 0, 0.3685], ["Nb", "4i", 0.2556, 0, 0.1327], ["S", "4i", 0.0951, 0, 0.8302], ["S", "4i", 0.3661, 0, 0.4616], ["S", "4i", 0.3759, 0, 0.8458]], "relaxed_in": "r²SCAN", "starting_structure": "a guess, made by putting other elements into another crystal's structure, and relaxing or resizing it with learned potentials"}, "ground_state": {"method": "r²SCAN", "program": "our DFT code", "energy_above_hull_meV_per_atom": 76, "magnetic_order": "ferromagnetic", "kind_of_order_is_decided_in_this_method": false}, "notes_on_the_results": {"notes": ["The remaining notes are on the crystal's structure and ground state.", "The crystal lies 76 meV per atom above another structure of this formula, one from our own calculations in space group P6_322.", "The magnetic order is undecided, since the lowest states are too close to rank with confidence. DFT often gives a metal weak moments that the real one lacks, so this one's may not be real."]}, "run_times": {"this_property": ["Our DFT code, r²SCAN single point with Bader charges (10 atoms, 540 k-points, spin-polarised): 36 s on 16 vCPUs (AMD EPYC)."]}}